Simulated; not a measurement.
{"material": "Cmcm VB(010) on R3m BaTiO₃(11-20)", "family": "metals on semiconductors and insulators", "design": {"substrate": "BaTiO3 R3m", "film": "VB", "fit": 1}, "method": "One abrupt interface between two stoichiometric slabs in vacuum, at 0 K, with the film strained to the substrate. Indices are on the axes of each space group's standard setting. Each crystal was relaxed beforehand in r²SCAN+rVV10 in VASP. The learned potential PET-MAD ranked its faces and endings, and with D3 chose the arrangement, and but for magnetic metals and some other magnets set the film's thinning and inner displacements and each slab's far face, which DFT holds as they are. r²SCAN+rVV10 in our DFT code (PAW, 480 eV, dipole correction) relaxed up to 6 Å on each side of the interface, and the same atoms of each slab alone, for up to three pairs of endings. The values are those of the pair with the highest work of separation less the cost of its two cuts, which is the potential's less what the bare slabs gain in DFT. Band edges are those of the unstrained bulk crystals in HSE06, plus any spin–orbit shift from r²SCAN in VASP, lined up by the atoms' potentials in each slab's middle, and followed to the interface along any field there.", "check_against_measurements": {"summary": "The barriers were compared with published measurements on 249 pairs, whatever face was measured and with a pair's two barriers related by its measured gap, and were 0.45 eV off for electrons and 0.53 for holes (root mean square), with the largest misses on wide gaps. Their differences between two substrates under one metal beat predicting none, though for electrons only narrowly without the gaps of over 5 eV, but those between two metals on one substrate didn't: they were 0.44 eV off against 0.38, though 70% of those measured at 0.2 eV or more had the right sign. The works were compared with those of 62 pairs, mostly from liquid drops on ceramics or glass and then raised by 28% (the median by which the solid metals' calculated surface energies exceed their liquids' measured surface tensions), and were 0.76 J/m² too high on average, most of all on nitrides, SiC and diamond, and their differences were worse than predicting none (1.04 against 0.54 J/m²). The dipole is unchecked. Where two metals' barriers were calculated to differ by 0.65 eV or more, the measured difference was typically a third of that, so a ranking of metals is the calculation's, and may not hold in real contacts. The 25 electron barriers that were calculated at 0.6 eV or less, with 1.5 eV or more for holes, were 0.5 eV too low on average. About a fifth of the library was added after this comparison: most of its magnets, ordered alloys and semimetals, every crystal of over 24 atoms, and those with Pr, Nd or a noble gas. Eleven electron barriers with those metals, seven of them Cr's, were then 0.77 eV off, or 0.43 without Cr on BN, which was 2.2 eV too low. Three more were stopped unfinished.", "properties": {"electron barrier": {"bar": "missed, with an error in a change of substrate of 0.63 eV, against a bar of 0.40 and 1.31 for predicting no change", "least_change_taken_as_resolved": "0.65 eV"}, "hole barrier": {"bar": "missed, with an error in a change of substrate of 0.80 eV, against a bar of 0.40 and 1.71 for predicting no change", "least_change_taken_as_resolved": "0.8 eV"}}, "failed": {"a barrier's change between two metals on one substrate": "an error of 0.44 eV, against a bar of 0.40 and 0.38 for predicting no change", "work of separation": "an error in a change of 1.04 J/m², against a bar of 0.45 and 0.54 for predicting no change"}}, "known_limit": "Against measurements of liquid metals on crystals with a gap, this method's works of separation did worse than predicting no change. They are those of ideal, clean faces, and can be many times the measured ones, above all on diamond, SiC and nitrides.", "warnings": ["Nothing tests how far the two crystals would react in time, or whether this interface could be grown. Other faces, endings or oxygen contents can give very different values."], "caution": "Some of these results are doubtful; see the notes after them.", "substrate": {"formula": "BaTiO3", "space_group": "R3m", "lattice_lengths_A": [5.654, 5.654, 6.944], "face": "(11-20)", "cells_in_the_ending": 1, "outer_planes_before_relaxing": "O, BaTiO at 1.4 Å, O₂ at 2.8 Å (the cut goes through a plane of O₂, and leaves it partly filled, with O)", "on_the_relaxed_bare_face": "each element's outermost atom lies at a depth of 0.0 Å for O, 1.0 Å for Ba and 1.2 Å for Ti", "hse06_gap_eV": 3.67, "r2scan_rvv10_gap_without_spin_orbit_coupling_eV": 2.6, "spin_orbit_coupling_included": true, "bare_ionisation_energy_eV": 7.01, "bare_electron_affinity_eV": 3.35}, "film": {"formula": "VB", "space_group": "Cmcm", "lattice_lengths_A": [3.031, 7.999, 2.955], "face": "(010)", "cells_in_the_ending": 1, "outer_planes_before_relaxing": "V, B at 0.7 Å, B at 1.7 Å, V at 2.4 Å", "on_the_relaxed_bare_face": "each element's outermost atom lies at a depth of 0.0 Å for V and 0.6 Å for B", "note": "The lattice lengths are the unstrained crystal's, and the bare levels the strained film's.", "bare_work_function_eV": 4.22}, "fit": "8 cells of VB(010) on 3 of BaTiO₃(11-20), with [001] along [1-102], in 68.0 Å² and 201 atoms; the film is strained by −1.0% and −4.2% in the plane and +0.7% along its normal", "values": {"electron_barrier_eV": 0.23, "hole_barrier_eV": 3.44, "work_of_separation_J_per_m2": 2.12, "shortest_distance_across_A": 1.9, "interface_dipole_eV": 0.65}, "standard_errors": {"electron_barrier_eV": 0.2, "hole_barrier_eV": 0.2, "interface_dipole_eV": 0.2}, "definitions": {"electron_barrier_eV": "The substrate's conduction edge less the Fermi level.", "hole_barrier_eV": "The Fermi level less the substrate's valence edge.", "work_of_separation_J_per_m2": "The energy to part the interface into two relaxed slabs, with the film still strained.", "shortest_distance_across_A": "The shortest distance between an atom of the substrate and one of the film.", "interface_dipole_eV": "How far joining raises the film's levels against the substrate's, from where a common vacuum level puts them.", "standard_errors": "Rough allowances for tied endings, a field in a slab, charge in r²SCAN's bands or a semimetal's gap on the k-mesh. They aren't statistical, and leave out the method's own error."}, "search": ["the learned potential PET-MAD, with D3's dispersion, relaxed 32 placings of 2 pairs of endings, and has a work of separation of 2.20 J/m² for this one", "BaTiO₃ ends, before relaxing and in one cell of its face, in O, BaTiO at 1.4 Å, O₂ at 2.8 Å (the cut goes through a plane of O₂, and leaves it partly filled, with O)", "VB ends, before relaxing and in one cell of its face, in V, B at 0.7 Å, B at 1.7 Å, V at 2.4 Å"], "other_endings": ["in the same DFT with VB ending in B, V at 0.7 Å, V at 2.3 Å, B at 3.0 Å, which ranks 1.18 J/m² behind: electron barrier 0.23 eV, hole barrier 3.44 eV, dipole +1.76 eV and work of separation 1.27 J/m², with a bare work function of 5.33 eV for VB and B–O nearest across (its joined cell's furthest atom, of B, moved 0.35 Å; less sure, for charge in r²SCAN's own bands)"], "bonding": "shortest distance across 1.90 Å (V–O, the film's atom first); contacts within 1.17 times their covalent radii and 0.7 Å of both atoms' shortest: V–O 11.8 per nm² at 1.90–2.10 Å", "structure": {"cell_A": [[0.015, 5.664, 0.0], [-12.005, 0.0, 0.0], [0.0, 0.0, 44.8]], "symbols": "O Ba Ti O O O Ba Ti O O O Ba Ti O O O Ba Ti O O O Ba Ti O O O Ba Ti O O O Ba Ti O O O Ba Ti O O O Ba Ti O O O Ba Ti O O O Ba Ti O O O Ba Ti O O O Ba Ti O O O Ba Ti O O O Ba Ti O O O Ba Ti O O O Ba Ti O O O Ba Ti O O O Ba Ti O O O Ba Ti O O O Ba Ti O O V B B V V B B V V B B V V B B V V B B V V B B V V B B V V B B V V B B V V B B V V B B V V B B V V B B V V B B V V B B V V B B V V B B V V B B V V B B V V B B V V B B V V B B V V B B V V B B V", "substrate_atoms": 105, "positions_from_the_learned_potential_A": [[-6.03, 4.23, 6.74], [-4.01, 5.64, 7.77], [-6.0, 3.03, 8.0], [-4.04, 2.67, 7.92], [-6.03, 4.16, 9.41], [-6.05, 1.24, 9.26], [-4.0, 2.82, 10.77], [-5.95, 0.08, 10.71], [-4.06, 5.61, 10.72], [-6.04, 1.34, 12.14], [-6.03, 4.17, 12.17], [-3.99, 5.66, 13.57], [-5.96, 2.89, 13.57], [-4.06, 2.77, 13.57], [-6.03, 4.17, 14.96], [-6.04, 1.34, 15.0], [-4.0, 2.83, 16.39], [-5.96, 0.05, 16.39], [-4.05, 5.6, 16.39], [-6.04, 1.34, 17.79], [-6.03, 4.17, 17.82], [-3.99, 5.66, 19.22], [-5.96, 2.89, 19.22], [-4.06, 2.77, 19.22], [-6.01, 4.2, 20.65], [-6.02, 1.35, 20.7], [-4.0, 2.79, 21.99], [-6.0, 5.64, 22.04], [-3.97, 5.61, 22.08], [-5.9, 1.33, 23.55], [-5.91, 4.18, 23.5], [-4.05, 5.62, 24.82], [-5.99, 2.77, 24.84], [-3.95, 2.63, 25.54], [-6.41, 3.95, 26.23], [-2.03, 4.23, 6.74], [-0.0, 5.64, 7.77], [-2.0, 3.03, 8.0], [-0.04, 2.67, 7.92], [-2.03, 4.16, 9.41], [-2.04, 1.24, 9.26], [0.0, 2.82, 10.77], [-1.94, 0.08, 10.71], [-0.06, 5.61, 10.72], [-2.04, 1.34, 12.14], [-2.03, 4.17, 12.17], [0.01, 5.66, 13.57], [-1.95, 2.89, 13.57], [-0.06, 2.77, 13.57], [-2.03, 4.17, 14.96], [-2.04, 1.34, 15.0], [0.0, 2.83, 16.39], [-1.96, 0.05, 16.39], [-0.05, 5.6, 16.39], [-2.04, 1.34, 17.79], [-2.03, 4.17, 17.82], [0.01, 5.66, 19.22], [-1.95, 2.89, 19.22], [-0.06, 2.77, 19.22], [-2.01, 4.21, 20.67], [-2.02, 1.37, 20.73], [-0.02, 2.79, 22.03], [-2.02, 5.65, 22.02], [-0.05, 5.61, 22.11], [-2.07, 1.42, 23.67], [-2.02, 4.16, 23.58], [0.01, 5.61, 24.86], [-2.14, 2.87, 24.94], [-0.52, 2.49, 25.75], [-2.11, 4.78, 26.27], [-10.03, 4.23, 6.74], [-8.01, 5.64, 7.77], [-10.0, 3.03, 8.0], [-8.04, 2.67, 7.92], [-10.03, 4.16, 9.41], [-10.05, 1.24, 9.26], [-8.0, 2.82, 10.77], [-9.95, 0.08, 10.71], [-8.06, 5.61, 10.72], [-10.04, 1.34, 12.14], [-10.04, 4.17, 12.17], [-7.99, 5.66, 13.57], [-9.96, 2.89, 13.57], [-8.06, 2.77, 13.57], [-10.04, 4.17, 14.96], [-10.04, 1.34, 15.0], [-8.0, 2.83, 16.39], [-9.97, 0.05, 16.39], [-8.06, 5.6, 16.39], [-10.04, 1.34, 17.79], [-10.04, 4.17, 17.82], [-7.99, 5.66, 19.22], [-9.96, 2.89, 19.22], [-8.06, 2.77, 19.22], [-10.03, 4.2, 20.66], [-10.04, 1.35, 20.72], [-7.97, 2.79, 21.95], [-10.02, 5.64, 22.03], [-8.01, 5.61, 22.12], [-10.14, 1.31, 23.58], [-10.11, 4.16, 23.49], [-7.99, 5.6, 24.83], [-9.71, 2.77, 24.74], [-7.95, 2.63, 24.61], [-9.81, 3.94, 26.2], [-3.69, 0.82, 38.06], [-2.18, 5.07, 37.45], [-2.19, 0.82, 36.44], [-0.68, 5.07, 35.74], [-2.19, 0.83, 34.11], [-3.68, 5.07, 33.43], [-3.69, 0.82, 32.42], [-2.18, 5.07, 31.75], [-3.7, 0.83, 30.1], [-2.18, 5.07, 29.47], [-2.2, 0.86, 28.47], [-0.85, 5.03, 27.78], [-0.69, 0.82, 38.06], [-11.18, 5.07, 37.45], [-11.19, 0.82, 36.44], [-9.68, 5.07, 35.74], [-11.19, 0.83, 34.11], [-0.68, 5.07, 33.43], [-0.69, 0.82, 32.42], [-11.18, 5.08, 31.74], [-0.68, 0.83, 30.1], [-11.2, 5.09, 29.4], [-11.21, 0.81, 28.33], [-9.72, 5.0, 27.75], [-9.69, 0.82, 38.06], [-8.18, 5.07, 37.45], [-8.19, 0.82, 36.44], [-6.68, 5.07, 35.74], [-8.19, 0.83, 34.11], [-9.68, 5.07, 33.43], [-9.69, 0.82, 32.42], [-8.18, 5.08, 31.73], [-9.69, 0.84, 30.06], [-8.18, 5.1, 29.38], [-8.19, 0.84, 28.28], [-6.62, 5.0, 27.76], [-6.69, 0.82, 38.06], [-5.18, 5.07, 37.45], [-5.19, 0.82, 36.44], [-3.68, 5.07, 35.74], [-5.19, 0.83, 34.11], [-6.68, 5.07, 33.43], [-6.69, 0.82, 32.42], [-5.18, 5.08, 31.74], [-6.69, 0.84, 30.07], [-5.15, 5.09, 29.41], [-5.16, 0.81, 28.34], [-3.52, 5.03, 27.77], [-3.68, 3.66, 38.06], [-2.18, 2.24, 37.45], [-2.18, 3.66, 36.44], [-0.68, 2.24, 35.74], [-2.18, 3.66, 34.11], [-3.69, 2.24, 33.43], [-3.68, 3.66, 32.42], [-2.19, 2.24, 31.76], [-3.68, 3.64, 30.13], [-2.19, 2.22, 29.45], [-2.19, 3.6, 28.54], [-0.7, 2.26, 27.63], [-0.68, 3.66, 38.06], [-11.19, 2.24, 37.45], [-11.18, 3.66, 36.44], [-9.69, 2.24, 35.74], [-11.18, 3.66, 34.11], [-0.68, 2.24, 33.43], [-0.68, 3.66, 32.42], [-11.19, 2.24, 31.74], [-0.68, 3.64, 30.12], [-11.2, 2.23, 29.37], [-11.26, 3.66, 28.46], [-9.72, 2.34, 27.64], [-9.68, 3.66, 38.06], [-8.19, 2.24, 37.45], [-8.18, 3.66, 36.44], [-6.69, 2.24, 35.74], [-8.18, 3.66, 34.11], [-9.69, 2.24, 33.43], [-9.68, 3.66, 32.42], [-8.19, 2.24, 31.73], [-9.69, 3.66, 30.09], [-8.19, 2.23, 29.35], [-8.18, 3.66, 28.47], [-6.64, 2.34, 27.65], [-6.68, 3.66, 38.06], [-5.19, 2.24, 37.45], [-5.18, 3.66, 36.44], [-3.68, 2.24, 35.74], [-5.18, 3.66, 34.11], [-6.69, 2.24, 33.43], [-6.68, 3.66, 32.42], [-5.19, 2.24, 31.74], [-6.68, 3.66, 30.1], [-5.17, 2.23, 29.37], [-5.1, 3.66, 28.48], [-3.7, 2.27, 27.6]], "relaxed_positions_A": [[-6.03, 4.23, 6.74], [-4.01, 5.64, 7.77], [-6.0, 3.03, 8.0], [-4.04, 2.67, 7.92], [-6.03, 4.16, 9.41], [-6.05, 1.24, 9.26], [-4.0, 2.82, 10.77], [-5.95, 0.08, 10.71], [-4.06, 5.61, 10.72], [-6.04, 1.34, 12.14], [-6.03, 4.17, 12.17], [-3.99, 5.66, 13.57], [-5.96, 2.89, 13.57], [-4.06, 2.77, 13.57], [-6.03, 4.17, 14.96], [-6.04, 1.34, 15.0], [-4.0, 2.83, 16.39], [-5.96, 0.05, 16.39], [-4.05, 5.6, 16.39], [-6.04, 1.34, 17.79], [-6.03, 4.17, 17.82], [-3.99, 5.66, 19.22], [-5.96, 2.89, 19.22], [-4.06, 2.77, 19.22], [-6.0, 4.22, 20.65], [-6.02, 1.38, 20.7], [-4.01, 2.81, 21.99], [-5.99, 5.66, 22.0], [-3.98, 5.63, 22.08], [-5.91, 1.41, 23.57], [-5.94, 4.23, 23.49], [-4.09, 5.65, 24.81], [-6.0, 2.86, 24.84], [-3.96, 2.76, 25.51], [-6.32, 4.19, 26.2], [-2.03, 4.23, 6.74], [-0.0, 5.64, 7.77], [-2.0, 3.03, 8.0], [-0.04, 2.67, 7.92], [-2.03, 4.16, 9.41], [-2.04, 1.24, 9.26], [0.0, 2.82, 10.77], [-1.94, 0.08, 10.71], [-0.06, 5.61, 10.72], [-2.04, 1.34, 12.14], [-2.03, 4.17, 12.17], [0.01, 5.66, 13.57], [-1.95, 2.89, 13.57], [-0.06, 2.77, 13.57], [-2.03, 4.17, 14.96], [-2.04, 1.34, 15.0], [0.0, 2.83, 16.39], [-1.96, 0.05, 16.39], [-0.05, 5.6, 16.39], [-2.04, 1.34, 17.79], [-2.03, 4.17, 17.82], [0.01, 5.66, 19.22], [-1.95, 2.89, 19.22], [-0.06, 2.77, 19.22], [-2.0, 4.23, 20.68], [-2.03, 1.39, 20.73], [-0.01, 2.81, 22.02], [-2.01, 5.65, 22.0], [-0.05, 5.63, 22.11], [-2.05, 1.45, 23.7], [-2.03, 4.21, 23.62], [0.05, 5.65, 24.84], [-2.09, 2.86, 24.91], [-0.35, 2.71, 25.65], [-2.07, 5.2, 26.35], [-10.03, 4.23, 6.74], [-8.01, 5.64, 7.77], [-10.0, 3.03, 8.0], [-8.04, 2.67, 7.92], [-10.03, 4.16, 9.41], [-10.05, 1.24, 9.26], [-8.0, 2.82, 10.77], [-9.95, 0.08, 10.71], [-8.06, 5.61, 10.72], [-10.04, 1.34, 12.14], [-10.04, 4.17, 12.17], [-7.99, 5.66, 13.57], [-9.96, 2.89, 13.57], [-8.06, 2.77, 13.57], [-10.04, 4.17, 14.96], [-10.04, 1.34, 15.0], [-8.0, 2.83, 16.39], [-9.97, 0.05, 16.39], [-8.06, 5.6, 16.39], [-10.04, 1.34, 17.79], [-10.04, 4.17, 17.82], [-7.99, 5.66, 19.22], [-9.96, 2.89, 19.22], [-8.06, 2.77, 19.22], [-10.02, 4.22, 20.65], [-10.05, 1.38, 20.71], [-7.99, 2.82, 21.98], [-10.02, 5.65, 22.0], [-8.02, 5.64, 22.09], [-10.12, 1.4, 23.59], [-10.09, 4.23, 23.47], [-8.0, 5.67, 24.76], [-9.78, 2.85, 24.78], [-7.98, 2.71, 24.74], [-9.82, 4.16, 26.19], [-3.63, 1.15, 38.07], [-2.12, 5.4, 37.46], [-2.13, 1.15, 36.46], [-0.62, 5.4, 35.76], [-2.13, 1.16, 34.12], [-3.62, 5.4, 33.44], [-3.63, 1.16, 32.44], [-2.12, 5.4, 31.77], [-3.64, 1.16, 30.11], [-2.12, 5.4, 29.5], [-2.13, 1.18, 28.52], [-0.79, 5.36, 27.8], [-0.63, 1.15, 38.07], [-11.12, 5.4, 37.46], [-11.13, 1.15, 36.46], [-9.62, 5.4, 35.76], [-11.13, 1.16, 34.12], [-0.62, 5.4, 33.44], [-0.63, 1.16, 32.44], [-11.12, 5.41, 31.74], [-0.62, 1.16, 30.11], [-11.14, 5.42, 29.4], [-11.17, 1.14, 28.34], [-9.68, 5.32, 27.7], [-9.63, 1.15, 38.07], [-8.12, 5.4, 37.46], [-8.13, 1.15, 36.46], [-6.62, 5.4, 35.76], [-8.13, 1.16, 34.12], [-9.62, 5.4, 33.44], [-9.63, 1.16, 32.44], [-8.12, 5.41, 31.73], [-9.64, 1.17, 30.06], [-8.12, 5.43, 29.36], [-8.13, 1.16, 28.28], [-6.54, 5.32, 27.71], [-6.63, 1.15, 38.07], [-5.12, 5.4, 37.46], [-5.13, 1.15, 36.46], [-3.62, 5.4, 35.76], [-5.13, 1.16, 34.12], [-6.62, 5.4, 33.44], [-6.63, 1.16, 32.44], [-5.12, 5.4, 31.74], [-6.62, 1.17, 30.06], [-5.1, 5.42, 29.4], [-5.09, 1.14, 28.35], [-3.46, 5.36, 27.8], [-3.62, 3.99, 38.07], [-2.13, 2.57, 37.46], [-2.12, 3.99, 36.46], [-0.62, 2.57, 35.76], [-2.12, 3.99, 34.12], [-3.63, 2.57, 33.44], [-3.62, 3.99, 32.44], [-2.13, 2.57, 31.78], [-3.63, 3.97, 30.13], [-2.13, 2.56, 29.48], [-2.13, 3.94, 28.56], [-0.72, 2.59, 27.56], [-0.62, 3.99, 38.07], [-11.13, 2.57, 37.46], [-11.13, 3.99, 36.46], [-9.63, 2.57, 35.76], [-11.13, 3.99, 34.12], [-0.63, 2.57, 33.44], [-0.62, 3.99, 32.44], [-11.12, 2.57, 31.75], [-0.62, 3.97, 30.13], [-11.16, 2.56, 29.36], [-11.22, 3.99, 28.46], [-9.68, 2.68, 27.65], [-9.63, 3.99, 38.07], [-8.13, 2.57, 37.46], [-8.12, 3.99, 36.46], [-6.63, 2.57, 35.76], [-8.12, 3.99, 34.12], [-9.63, 2.57, 33.44], [-9.63, 3.99, 32.44], [-8.13, 2.57, 31.74], [-9.63, 3.98, 30.08], [-8.13, 2.55, 29.35], [-8.12, 4.0, 28.46], [-6.57, 2.68, 27.64], [-6.62, 3.99, 38.07], [-5.13, 2.57, 37.46], [-5.12, 3.99, 36.46], [-3.63, 2.57, 35.76], [-5.12, 3.99, 34.12], [-6.63, 2.57, 33.44], [-6.62, 3.99, 32.44], [-5.13, 2.57, 31.75], [-6.62, 3.98, 30.08], [-5.1, 2.55, 29.36], [-5.03, 3.99, 28.48], [-3.55, 2.6, 27.54]], "largest_force_eV_per_A": 0.076}, "notes_on_the_results": {"warnings": ["BaTiO₃'s bare levels, and so the dipole, are those of its partly filled plane, and may be far from a real surface's. So may the line-up, where the crystals hardly bond.", "The Fermi level has reached r²SCAN's own conduction band, whose carriers hold it back, so the barriers are less sure. The edges are read just behind the relaxed atoms.", "The crystals have begun to react or mix, and the values include that. These atoms have lost at least half of their shortest bonds to their own crystal, and are bonded to the other: 2 O of BaTiO₃ (from Ti to V)."]}, "run_times": ["structure search with the learned potential PET-MAD and D3 (201 atoms): 529 s on 16 vCPUs (AMD EPYC).", "r²SCAN+rVV10 potentials and edges of a bulk crystal in our DFT code (5 atoms): 8 s on 16 vCPUs (Intel Xeon).", "HSE06 band edges of a bulk crystal in our DFT code (5 atoms): 6 s on 16 vCPUs (AMD EPYC).", "r²SCAN+rVV10 relaxation of a slab in our DFT code, 6 runs (96 to 201 atoms): 69 to 2,113 s each on 16 vCPUs (AMD EPYC, Intel Xeon).", "r²SCAN+rVV10 single point of a slab in our DFT code, 2 runs (201 atoms): 438 to 667 s each on 60 vCPUs (Intel Xeon).", "r²SCAN+rVV10 single point of a slab in our DFT code, 3 runs (96 to 105 atoms): 135 to 362 s each on 16 vCPUs (Intel Xeon)."]}